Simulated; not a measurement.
{"title": "Ordered monolayers of R–SH (R = phenyl) on bare Pd(111)", "method": "Plane-wave PAW DFT in VASP 6.6.1, at 0 K with no vibrations. rev-vdW-DF2 relaxed the structures, and r²SCAN+rVV10, optB88-vdW and BEEF-vdW are single points on those. The three vdW-DFs use VASP's recommended PAW datasets at 500 eV, and r²SCAN+rVV10 harder ones at 600 eV. The single points have real-space projectors, a dipole correction and on a metal a finer mesh of k-points than the relaxations. Smearing is Gaussian, of 0.15 eV on a metal and otherwise 0.03, and energies are extrapolated to none. At each density, rigid molecules with extended chains were packed from random starts, the learned potential PET-MAD-S with D3 relaxed and varied the best of those, and DFT relaxed the lowest few. The free molecule is the lowest of up to four conformers, with its chain extended. A further search started with a ring lying flat on the face, and kept only layers whose every molecule is bound to it.", "known_errors": "This kind of calculation missed our marks against measured monolayers, each of which was compared at its measured density, or else at the one with the lowest energy per molecule. For 33 layers the change of work function was off by 0.5 to 0.6 eV (69 to 87%, by the functional), mostly too negative, which is about as poor as guessing one value. Only 8 of those were measured from a clean face, and there rev-vdW-DF2 was off by 0.4 eV (56%). The tilts of 22 were off by 23° (109%), mostly too large. The thicknesses of 13 were off by 18%, and the densities of 18 by 19%, both mostly too small. The energies are unchecked. A second, harder search of 55 random layers found a packing over 0.1 eV lower for 3 of them, by up to 0.3 eV (16%). It moved their changes of work function, which depend strongly on the packing, by about 0.14 eV (12%) on average, and by up to 1.6 eV. Finer k-points moved 16 layers' energies by at most 0.02 eV (0.3% on average). The layer is a perfect crystal with at most three molecules in its cell, on a flat face. So small a cell can space the heads unevenly, which overstates a layer's crowding. A real layer has disordered chains, domains and pinholes, and may rebuild the face, as thiolates do on Cu, Ag and Au by binding adatoms. The search started from the stated form of the head, with acidic protons free to move, so another form may be lower. No barrier to forming the layer, or to its falling apart, was calculated. The energies leave out the entropy that a gas loses on binding, and any solvent, so they don't by themselves say which density forms. ", "face": {"name": "bare Pd(111)", "made": "The slab was cut from the bulk crystal, with 4 atomic layers. The lowest 2 are held at the bulk's places. It keeps the lattice constants of r²SCAN+rVV10, and was relaxed again in each layer's own cell.", "caveat": "r²SCAN+rVV10 makes this slab magnetic, which is probably an artefact of the functional, and an adsorbate that quenches its moments pays for that. The values here are with no spin."}, "molecule": {"formula": "C₆H₆S", "smiles": "Sc1ccccc1", "R": "phenyl"}, "equation": "R–SH → RS* + ½ H₂", "notation": "* marks what is on the face, and a negative energy is downhill from the clean face and the gas. A tilt is from the face's normal, and the thickness runs from the clean face's highest atom to each molecule's highest, both other than H, and is averaged over the cell's molecules. The change of work function is that of the vacuum level over the face, against that under the slab.", "layers": [{"molecules_per_nm²": 5.09, "area_per_molecule_Å²": 19.7, "molecules_in_the_cell": 2, "k_points": "5×9", "energy_of_the_equation_per_molecule_eV": {"rev-vdW-DF2": -1.63, "r²SCAN+rVV10": -1.88, "optB88-vdW": -1.64, "BEEF-vdW": -0.9}, "energy_per_area_in_rev-vdW-DF2_eV_per_nm²": -8.3, "change_of_work_function_eV": {"rev-vdW-DF2": -2.25, "r²SCAN+rVV10": -2.19, "optB88-vdW": -2.2, "BEEF-vdW": -2.02}, "work_function_of_the_clean_slab_eV": {"rev-vdW-DF2": 5.59, "r²SCAN+rVV10": 5.35, "optB88-vdW": 5.59, "BEEF-vdW": 5.48}, "tilt_of_each_tail_degrees": [11, 13], "thickness_Å": 6.0, "each_molecule's_bonds_to_the_face_Å": ["S–Pd 2.25, S–Pd 2.26, S–Pd 2.32", "S–Pd 2.26, S–Pd 2.27, S–Pd 2.32"], "packings_relaxed_with_the_potential": 68, "DFT's_other_packings_above_it_eV_per_molecule": [0.0, 0.06]}, {"molecules_per_nm²": 4.36, "area_per_molecule_Å²": 22.9, "molecules_in_the_cell": 2, "k_points": "4×9", "energy_of_the_equation_per_molecule_eV": {"rev-vdW-DF2": -1.75, "r²SCAN+rVV10": -1.97, "optB88-vdW": -1.78, "BEEF-vdW": -1.06}, "energy_per_area_in_rev-vdW-DF2_eV_per_nm²": -7.6, "change_of_work_function_eV": {"rev-vdW-DF2": -1.87, "r²SCAN+rVV10": -1.79, "optB88-vdW": -1.81, "BEEF-vdW": -1.65}, "work_function_of_the_clean_slab_eV": {"rev-vdW-DF2": 5.56, "r²SCAN+rVV10": 5.34, "optB88-vdW": 5.58, "BEEF-vdW": 5.47}, "tilt_of_each_tail_degrees": [16, 42], "thickness_Å": 5.5, "each_molecule's_bonds_to_the_face_Å": ["S–Pd 2.27, S–Pd 2.28, S–Pd 2.32", "S–Pd 2.28, S–Pd 2.32, S–Pd 2.49"], "packings_relaxed_with_the_potential": 54, "DFT's_other_packings_above_it_eV_per_molecule": [0.04, 0.1]}, {"molecules_per_nm²": 3.81, "area_per_molecule_Å²": 26.2, "molecules_in_the_cell": 2, "k_points": "4×8", "energy_of_the_equation_per_molecule_eV": {"rev-vdW-DF2": -1.88, "r²SCAN+rVV10": -2.08, "optB88-vdW": -1.92, "BEEF-vdW": -1.17}, "energy_per_area_in_rev-vdW-DF2_eV_per_nm²": -7.2, "change_of_work_function_eV": {"rev-vdW-DF2": -1.65, "r²SCAN+rVV10": -1.56, "optB88-vdW": -1.6, "BEEF-vdW": -1.44}, "work_function_of_the_clean_slab_eV": {"rev-vdW-DF2": 5.56, "r²SCAN+rVV10": 5.33, "optB88-vdW": 5.57, "BEEF-vdW": 5.46}, "tilt_of_each_tail_degrees": [53, 35], "thickness_Å": 4.9, "each_molecule's_bonds_to_the_face_Å": ["S–Pd 2.27, S–Pd 2.30, S–Pd 2.79", "S–Pd 2.28, S–Pd 2.36, S–Pd 2.58"], "packings_relaxed_with_the_potential": 68, "DFT's_other_packings_above_it_eV_per_molecule": [0.04, 0.04, 0.08]}], "between_the_densities": {"molecules_per_nm²_with_the_lowest_energy_per_molecule": {"rev-vdW-DF2": 3.81, "r²SCAN+rVV10": 3.81, "optB88-vdW": 3.81, "BEEF-vdW": 3.81}, "one_density_is_within_0.05_eV_of_the_lowest_in_every_method": true, "energy_of_each_added_molecule_eV": {"from 3.81 to 4.36 per nm²": {"rev-vdW-DF2": -0.9, "r²SCAN+rVV10": -1.2, "optB88-vdW": -0.8, "BEEF-vdW": -0.3}, "from 4.36 to 5.09 per nm²": {"rev-vdW-DF2": -0.9, "r²SCAN+rVV10": -1.3, "optB88-vdW": -0.8, "BEEF-vdW": 0.0}}, "note": "An added molecule's energy is a small difference between two layers, which magnifies their errors several times."}, "structure_of_one_layer": {"molecules_per_nm²": 4.36, "cell_Å": [[-9.628, 2.382, 0.0], [-0.0, -4.765, 0.0], [0.0, 0.0, 30.0]], "atoms_Å": ["Pd -1.38 -0.79 1.00 held", "Pd 0.00 -1.59 3.25 held", "Pd -8.26 0.00 5.49", "Pd -6.90 -0.86 7.77", "Pd -2.75 -3.18 1.00 held", "Pd -1.38 -3.97 3.25 held", "Pd -9.61 2.38 5.51", "Pd -8.35 1.59 7.79", "Pd -8.25 1.59 1.00 held", "Pd -6.88 0.79 3.25 held", "Pd -5.50 0.00 5.49", "Pd -4.14 -0.78 7.77", "Pd 0.00 -3.18 1.00 held", "Pd -8.25 -1.59 3.25 held", "Pd -6.87 -2.37 5.52", "Pd -5.46 -3.15 7.83", "Pd -5.50 -3.18 1.00 held", "Pd -4.13 0.79 3.25 held", "Pd -2.75 0.01 5.50", "Pd -1.41 -0.80 7.81", "Pd -6.88 -0.79 1.00 held", "Pd -5.50 -1.59 3.25 held", "Pd -4.13 -2.40 5.55", "Pd -2.81 -3.15 7.83", "Pd -4.13 -0.79 1.00 held", "Pd -2.75 -1.59 3.25 held", "Pd -1.38 -2.36 5.52", "Pd -9.64 -0.79 7.76", "S -6.95 0.74 9.37", "C -7.28 0.27 11.06", "C -8.12 -0.81 11.37", "C -8.37 -1.10 12.71", "C -7.78 -0.35 13.73", "C -6.92 0.71 13.40", "C -6.67 1.03 12.07", "H -8.57 -1.40 10.57", "H -9.03 -1.94 12.96", "H -7.98 -0.59 14.78", "H -6.45 1.30 14.19", "H -6.01 1.84 11.80", "S -1.55 -4.00 9.53", "C -2.26 -5.11 10.75", "C -1.38 -5.93 11.48", "C -1.88 -6.72 12.51", "C -3.24 -6.70 12.82", "C -4.11 -5.87 12.10", "C -3.63 -5.07 11.06", "H -0.32 -5.96 11.22", "H -1.20 -7.37 13.07", "H -3.63 -7.33 13.63", "H -5.17 -5.84 12.35", "H -4.29 -4.42 10.50"]}, "run_times": ["rev-vdW-DF2 relaxation of a molecule in VASP, with the learned potential PET-MAD-S choosing the steps (13 atoms): 258 s on 32 vCPUs (AMD EPYC).", "single points of a molecule in VASP, in rev-vdW-DF2, optB88-vdW, BEEF-vdW (13 atoms): 193 s on 32 vCPUs (AMD EPYC).", "single points of a molecule in VASP, in r²SCAN+rVV10 (13 atoms): 223 s on 32 vCPUs (AMD EPYC).", "rev-vdW-DF2 relaxation of a molecule in VASP, with the learned potential PET-MAD-S choosing the steps (2 atoms): 160 s on 8 vCPUs (AMD EPYC).", "single points of a molecule in VASP, in rev-vdW-DF2, optB88-vdW, BEEF-vdW (2 atoms): 206 s on 8 vCPUs (AMD EPYC).", "single points of a molecule in VASP, in r²SCAN+rVV10 (2 atoms): 183 s on 8 vCPUs (AMD EPYC).", "search over packings with the learned potential PET-MAD-S and D3, 6 runs (48 to 56 atoms): 180 to 304 s each on 32 vCPUs (AMD EPYC, Intel Xeon).", "rev-vdW-DF2 relaxation in VASP, with the learned potential PET-MAD-S choosing the steps, 14 runs (24 to 48 atoms): 628 to 1,861 s each on 16 vCPUs (AMD EPYC, Intel Xeon).", "single points in VASP, in rev-vdW-DF2, optB88-vdW, BEEF-vdW, 10 runs (24 to 48 atoms): 1,468 to 4,087 s each on 16 vCPUs (AMD EPYC, Intel Xeon).", "single points in VASP, in r²SCAN+rVV10, 6 runs (24 to 56 atoms): 3,370 to 7,189 s each on 32 vCPUs (AMD EPYC, Intel Xeon).", "single points in VASP, in rev-vdW-DF2, with spin (48 atoms): 1,619 s on 16 vCPUs (AMD EPYC).", "rev-vdW-DF2 relaxation in VASP, with the learned potential PET-MAD-S choosing the steps, 8 runs (52 to 56 atoms): 699 to 4,119 s each on 32 vCPUs (AMD EPYC, Intel Xeon).", "single points in VASP, in rev-vdW-DF2, optB88-vdW, BEEF-vdW, 6 runs (52 to 56 atoms): 2,028 to 3,703 s each on 32 vCPUs (AMD EPYC).", "single points in VASP, in rev-vdW-DF2, with spin, 2 runs (52 to 56 atoms): 948 to 1,364 s each on 32 vCPUs (AMD EPYC)."]}